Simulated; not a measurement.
{"material": "F-43m SiGe(110) on F-43m HoNiSb(110)", "family": "junctions of semiconductors and insulators", "design": {"substrate": "HoNiSb", "film": "SiGe", "fit": 1}, "method": "One abrupt interface between two stoichiometric slabs in vacuum, at 0 K, with the film strained to the substrate. Indices are on the axes of each space group's standard setting. Each crystal was relaxed beforehand in r²SCAN+rVV10 in VASP. The learned potential PET-MAD ranked its faces and endings, and with D3 chose the arrangement, and but for magnetic metals and some other magnets set the film's thinning and inner displacements and each slab's far face, which DFT holds as they are. r²SCAN+rVV10 in our DFT code (PAW, 480 eV, dipole correction) relaxed up to 6 Å on each side of the interface, and the same atoms of each slab alone, for up to three pairs of endings. The values are those of the pair with the highest work of separation less the cost of its two cuts, which is the potential's less what the bare slabs gain in DFT. Band edges are those of the unstrained bulk crystals in HSE06, plus any spin–orbit shift, lined up by the atoms' potentials in each slab's middle, and followed to the interface along any field there. The spin–orbit shifts of HoNiSb and SiGe are from r²SCAN in VASP. A bare slab's levels follow its field only until a band edge reaches the Fermi level, but the dipole follows it all the way, as the joined cell's levels do.", "check_against_measurements": {"summary": "The valence offsets were compared with published measurements on 103 pairs, whatever face was measured, and the conduction offsets on 40, many of them derived from measured gaps. They were 0.91 and 0.93 eV off (root mean square). Half of the valence offsets were within 0.38 eV, but 19 missed by over 1 eV, and the worst by 3.9 eV. Sorted afterwards, those with a face that is said to be made neutral by a partly filled plane, or with a warning of a field, did no better than predicting no change, and those with a gap of over 6 eV were about 1.2 eV off. The work and the dipole are unchecked. About a fifth of the library was added after this comparison: most of its magnets, ordered alloys and semimetals, every crystal of over 24 atoms, and those with Pr, Nd or a noble gas.", "properties": {"valence offset": {"bar": "missed, with a mean error in a change of 0.92 eV, against a bar of 0.35 and 1.76 for predicting no change", "least_change_taken_as_resolved": "0.95 eV"}, "conduction offset": {"bar": "missed, with a mean error in a change of 0.70 eV, against a bar of 0.35 and 1.42 for predicting no change", "least_change_taken_as_resolved": "0.95 eV"}}}, "known_limit": "Where our DFT code holds a lanthanide's 4f shell in the core, it uses pslibrary's PAW files with an added f projector. That projector was set by agreement with VASP, so a repeat in VASP isn't wholly independent. Our DFT code often warns that a k-mesh, which is shifted off Γ, lacks the crystal's symmetry. For 107 bulk crystals with that warning, the HSE06 gaps were within 0.1 eV of VASP's. Its effect on the slabs is untested.", "warnings": ["The 4f electrons of Ho are held in the core, as for a trivalent atom, by pslibrary's PAW files with an added f projector that was set by agreement with VASP.", "Nothing tests how far the two crystals would react in time, or whether this interface could be grown. Other faces, endings or oxygen contents can give very different values."], "caution": "Some of these results are doubtful; see the notes after them.", "substrate": {"formula": "HoNiSb", "space_group": "F-43m", "lattice_lengths_A": [6.273, 6.273, 6.273], "face": "(110)", "cells_in_the_ending": 1, "outer_planes_before_relaxing": "HoNiSb, HoNiSb at 2.2 Å", "on_the_relaxed_bare_face": "each element's outermost atom lies at a depth of 0.0 Å for Sb, 0.1 Å for Ho and 0.3 Å for Ni", "hse06_gap_eV": 0.41, "r2scan_rvv10_gap_without_spin_orbit_coupling_eV": 0.39, "spin_orbit_coupling_included": true, "bare_ionisation_energy_eV": 3.88, "bare_electron_affinity_eV": 3.46}, "film": {"formula": "SiGe", "space_group": "F-43m", "lattice_lengths_A": [5.53, 5.53, 5.53], "face": "(110)", "cells_in_the_ending": 1, "outer_planes_before_relaxing": "SiGe, SiGe at 2.0 Å", "on_the_relaxed_bare_face": "each element's outermost atom lies at a depth of 0.0 Å for Ge and 0.8 Å for Si", "note": "The lattice lengths are the unstrained crystal's, and the bare levels the strained film's.", "hse06_gap_eV": 1.01, "r2scan_rvv10_gap_without_spin_orbit_coupling_eV": 0.72, "spin_orbit_coupling_included": true, "bare_ionisation_energy_eV": null, "bare_electron_affinity_eV": null}, "fit": "4 cells of SiGe(110) on 3 of HoNiSb(110), with [1-10] along [1-1-2], in 83.5 Å² and 194 atoms; the film is strained by −1.8% and −1.8% in the plane and +1.2% along its normal", "values": {"valence_offset_eV": 0.09, "conduction_offset_eV": 0.69, "work_of_separation_J_per_m2": 2.05, "shortest_distance_across_A": 2.26, "interface_dipole_eV": 1.26, "alignment": "between types I and II, as the two valence edges are nearly level"}, "standard_errors": {}, "definitions": {"valence_offset_eV": "The film's valence edge less the substrate's.", "conduction_offset_eV": "The film's conduction edge less the substrate's.", "work_of_separation_J_per_m2": "The energy to part the interface into two relaxed slabs, with the film still strained.", "shortest_distance_across_A": "The shortest distance between an atom of the substrate and one of the film.", "interface_dipole_eV": "How far joining raises the film's levels against the substrate's, from where a common vacuum level puts them."}, "search": ["the learned potential PET-MAD, with D3's dispersion, relaxed 32 placings, and has a work of separation of 2.06 J/m² for this one", "HoNiSb ends, before relaxing and in one cell of its face, in HoNiSb, HoNiSb at 2.2 Å", "SiGe ends, before relaxing and in one cell of its face, in SiGe, SiGe at 2.0 Å", "the far face of SiGe, away from the interface, is capped with hydrogen, which the count of atoms includes", "the potential has no spin, and was given Y in place of Ho"], "other_endings": [], "bonding": "shortest distance across 2.26 Å (Si–Ni, the film's atom first); contacts within 1.17 times their covalent radii and 0.7 Å of both atoms' shortest: Si–Ni 3.6 per nm² at 2.26–2.46 Å, Ge–Ni 2.4 per nm² at 2.40–2.47 Å, Ge–Sb 2.4 per nm² at 2.74–2.88 Å, Ge–Ho 3.6 per nm² at 2.74–3.18 Å, Si–Sb 1.2 per nm² at 2.79 Å, Si–Ho 2.4 per nm² at 2.92–2.96 Å", "structure": {"cell_A": [[4.436, 6.273, 0.0], [-8.871, 6.273, 0.0], [0.0, 0.0, 60.48]], "symbols": "Ho Ni Sb Ho Ni Sb Ho Ni Sb Ho Ni Sb Ho Ni Sb Ho Ni Sb Ho Ni Sb Ho Ni Sb Ho Ni Sb Ho Ni Sb Ho Ni Sb Ho Ni Sb Ho Ni Sb Ho Ni Sb Ho Ni Sb Ho Ni Sb Ho Ni Sb Ho Ni Sb Ho Ni Sb Ho Ni Sb Ho Ni Sb Ho Ni Sb Ho Ni Sb Ho Ni Sb Ho Ni Sb Ho Ni Sb Ho Ni Sb Ho Ni Sb Ho Ni Sb Ho Ni Sb Ge Si Ge Si Ge Si Ge Si Ge Si Ge Si Ge Si Ge Si Ge Si Ge Si Ge Si Ge Si H H Ge Si Ge Si Ge Si Ge Si Ge Si Ge Si Ge Si Ge Si Ge Si Ge Si Ge Si Ge Si H H Ge Si Ge Si Ge Si Ge Si Ge Si Ge Si Ge Si Ge Si Ge Si Ge Si Ge Si Ge Si H H Ge Si Ge Si Ge Si Ge Si Ge Si Ge Si Ge Si Ge Si Ge Si Ge Si Ge Si Ge Si H H", "substrate_atoms": 90, "positions_from_the_learned_potential_A": [[-2.22, 9.46, 7.57], [-4.44, 7.77, 7.77], [-2.22, 6.34, 7.52], [-4.44, 6.27, 9.84], [-2.22, 10.95, 9.83], [-4.44, 9.42, 9.81], [-2.22, 9.41, 12.07], [-4.44, 7.84, 12.07], [-2.22, 6.27, 12.07], [-4.44, 6.27, 14.29], [-6.65, 4.7, 14.29], [-4.44, 9.41, 14.29], [-2.22, 9.41, 16.51], [-4.44, 7.84, 16.51], [-2.22, 6.27, 16.51], [-4.44, 6.27, 18.72], [-2.22, 10.98, 18.72], [-4.44, 9.41, 18.72], [-2.22, 9.41, 20.94], [-4.44, 7.84, 20.94], [-2.22, 6.27, 20.94], [-4.4, 6.28, 23.17], [-2.21, 10.97, 23.18], [-4.4, 9.41, 23.19], [-2.22, 9.5, 25.53], [-4.4, 7.84, 25.44], [-2.2, 6.29, 25.49], [-4.55, 6.26, 27.73], [-2.24, 10.31, 28.69], [-4.52, 9.36, 27.62], [2.21, 3.19, 7.57], [-0.0, 1.5, 7.77], [-6.65, 6.34, 7.52], [-4.44, 12.54, 9.84], [2.22, 4.68, 9.83], [-0.0, 3.15, 9.81], [-6.65, 9.41, 12.07], [0.0, 1.57, 12.07], [-6.65, 6.27, 12.07], [0.0, 0.0, 14.29], [2.22, 4.7, 14.29], [0.0, 3.14, 14.29], [2.22, 3.14, 16.51], [0.0, 1.57, 16.51], [-6.65, 6.27, 16.51], [0.0, 0.0, 18.72], [2.22, 4.7, 18.72], [0.0, 3.14, 18.72], [2.22, 3.14, 20.94], [0.0, 1.57, 20.94], [-6.65, 6.27, 20.94], [4.42, 6.27, 23.17], [2.21, 4.71, 23.15], [0.0, 3.14, 23.14], [2.21, 3.14, 25.35], [-0.01, 1.57, 25.38], [-6.64, 6.32, 25.33], [-4.41, 12.46, 27.53], [2.14, 4.73, 27.59], [-0.02, 3.16, 27.61], [-2.22, 3.19, 7.57], [-0.0, 7.77, 7.77], [2.22, 6.34, 7.52], [0.0, 6.27, 9.84], [-2.22, 4.68, 9.83], [-4.44, 3.15, 9.81], [-2.22, 3.14, 12.07], [0.0, 7.84, 12.07], [2.22, 6.27, 12.07], [0.0, 6.27, 14.29], [-2.22, 4.7, 14.29], [0.0, 9.41, 14.29], [-2.22, 3.14, 16.51], [0.0, 7.84, 16.51], [2.22, 6.27, 16.51], [0.0, 6.27, 18.72], [-2.22, 4.7, 18.72], [-4.44, 3.14, 18.72], [-2.22, 3.14, 20.94], [0.0, 7.84, 20.94], [2.22, 6.27, 20.94], [-0.01, 6.28, 23.18], [-2.22, 4.71, 23.15], [-0.03, 9.4, 23.2], [-2.19, 3.13, 25.34], [-0.02, 7.82, 25.48], [2.15, 6.26, 25.43], [0.01, 6.33, 27.93], [-2.15, 4.72, 27.58], [-4.31, 3.18, 27.51], [1.37, 5.61, 51.74], [1.37, 7.96, 51.75], [-1.94, 5.6, 49.78], [2.47, 4.83, 49.78], [1.39, 5.6, 47.8], [-0.85, 4.83, 47.8], [-1.94, 5.6, 45.83], [2.47, 4.83, 45.83], [1.38, 5.6, 43.85], [-0.85, 4.83, 43.85], [-6.38, 8.73, 41.87], [2.47, 4.83, 41.87], [1.38, 5.6, 39.89], [-0.85, 4.83, 39.89], [-1.94, 5.6, 37.91], [2.47, 4.83, 37.91], [1.38, 5.6, 35.93], [-0.85, 4.83, 35.93], [-1.86, 5.56, 33.88], [2.36, 4.83, 33.89], [1.39, 5.55, 31.78], [-0.97, 4.91, 31.71], [-2.41, 5.65, 29.76], [2.65, 4.9, 29.78], [2.13, 5.07, 52.96], [0.62, 8.49, 52.93], [-3.07, 8.74, 51.74], [-3.07, 11.1, 51.75], [-6.38, 8.73, 49.78], [-1.96, 7.97, 49.78], [-3.05, 8.73, 47.8], [-5.29, 7.96, 47.8], [-6.38, 8.73, 45.83], [-1.96, 7.96, 45.83], [-3.05, 8.73, 43.85], [-5.29, 7.96, 43.85], [-1.94, 5.6, 41.87], [-1.96, 7.96, 41.87], [-3.05, 8.73, 39.89], [-5.29, 7.96, 39.89], [-6.38, 8.73, 37.91], [-1.96, 7.96, 37.91], [-3.05, 8.73, 35.93], [-5.29, 7.96, 35.93], [-6.4, 8.75, 33.97], [-1.89, 7.92, 33.99], [-3.03, 8.72, 32.11], [-5.24, 7.95, 32.06], [-6.06, 8.78, 30.0], [-2.24, 8.21, 29.92], [-2.31, 8.21, 52.96], [-3.81, 11.63, 52.93], [-0.85, 2.47, 51.74], [-0.85, 4.83, 51.75], [0.28, 8.73, 49.78], [0.26, 1.69, 49.78], [-0.83, 2.46, 47.8], [1.37, 7.96, 47.8], [0.28, 8.73, 45.83], [0.26, 1.69, 45.83], [-0.83, 2.46, 43.85], [1.37, 7.96, 43.85], [-4.16, 11.87, 41.87], [0.26, 1.69, 41.87], [-0.83, 2.46, 39.89], [1.37, 7.96, 39.89], [0.28, 8.73, 37.91], [0.26, 1.69, 37.91], [-0.83, 2.46, 35.93], [1.37, 7.96, 35.93], [0.35, 8.7, 33.92], [0.22, 1.76, 33.89], [-0.74, 2.51, 31.78], [1.49, 7.9, 31.93], [0.1, 8.61, 30.16], [0.57, 1.68, 29.87], [-0.09, 1.94, 52.96], [-1.6, 5.36, 52.93], [-5.28, 5.61, 51.74], [-5.29, 7.96, 51.75], [-4.16, 11.87, 49.78], [-4.18, 4.83, 49.78], [-5.27, 5.6, 47.8], [-3.07, 11.1, 47.8], [-4.16, 11.87, 45.83], [-4.18, 4.83, 45.83], [-5.27, 5.6, 43.85], [-3.07, 11.1, 43.85], [0.28, 8.73, 41.87], [-4.18, 4.83, 41.87], [-5.27, 5.6, 39.89], [-3.07, 11.1, 39.89], [-4.16, 11.87, 37.91], [-4.18, 4.83, 37.91], [-5.27, 5.6, 35.93], [-3.07, 11.1, 35.93], [-4.3, 11.94, 34.05], [-4.1, 4.79, 34.02], [-5.33, 5.6, 32.21], [-3.09, 11.09, 32.25], [-3.77, 11.68, 30.1], [-4.82, 4.67, 30.12], [-4.53, 5.07, 52.96], [-6.03, 8.49, 52.93]], "relaxed_positions_A": [[-2.22, 9.46, 7.57], [-4.44, 7.77, 7.77], [-2.22, 6.34, 7.52], [-4.44, 6.27, 9.84], [-2.22, 10.95, 9.83], [-4.44, 9.42, 9.81], [-2.22, 9.41, 12.07], [-4.44, 7.84, 12.07], [-2.22, 6.27, 12.07], [-4.44, 6.27, 14.29], [-6.65, 4.7, 14.29], [-4.44, 9.41, 14.29], [-2.22, 9.41, 16.51], [-4.44, 7.84, 16.51], [-2.22, 6.27, 16.51], [-4.44, 6.27, 18.72], [-2.22, 10.98, 18.72], [-4.44, 9.41, 18.72], [-2.22, 9.41, 20.94], [-4.44, 7.84, 20.94], [-2.22, 6.27, 20.94], [-4.41, 6.29, 23.17], [-2.21, 10.96, 23.16], [-4.41, 9.42, 23.18], [-2.23, 9.48, 25.51], [-4.4, 7.87, 25.42], [-2.19, 6.29, 25.43], [-4.46, 6.25, 27.69], [-2.26, 10.31, 28.62], [-4.57, 9.37, 27.59], [2.21, 3.19, 7.57], [-0.0, 1.5, 7.77], [-6.65, 6.34, 7.52], [-4.44, 12.54, 9.84], [2.22, 4.68, 9.83], [-0.0, 3.15, 9.81], [-6.65, 9.41, 12.07], [0.0, 1.57, 12.07], [-6.65, 6.27, 12.07], [0.0, 0.0, 14.29], [2.22, 4.7, 14.29], [0.0, 3.14, 14.29], [2.22, 3.14, 16.51], [0.0, 1.57, 16.51], [-6.65, 6.27, 16.51], [0.0, 0.0, 18.72], [2.22, 4.7, 18.72], [0.0, 3.14, 18.72], [2.22, 3.14, 20.94], [0.0, 1.57, 20.94], [-6.65, 6.27, 20.94], [4.43, 6.27, 23.16], [2.21, 4.72, 23.14], [0.0, 3.14, 23.12], [2.2, 3.14, 25.31], [-0.02, 1.59, 25.35], [-6.63, 6.32, 25.32], [-4.43, 12.46, 27.48], [2.12, 4.75, 27.5], [-0.03, 3.17, 27.52], [-2.22, 3.19, 7.57], [-0.0, 7.77, 7.77], [2.22, 6.34, 7.52], [0.0, 6.27, 9.84], [-2.22, 4.68, 9.83], [-4.44, 3.15, 9.81], [-2.22, 3.14, 12.07], [0.0, 7.84, 12.07], [2.22, 6.27, 12.07], [0.0, 6.27, 14.29], [-2.22, 4.7, 14.29], [0.0, 9.41, 14.29], [-2.22, 3.14, 16.51], [0.0, 7.84, 16.51], [2.22, 6.27, 16.51], [0.0, 6.27, 18.72], [-2.22, 4.7, 18.72], [-4.44, 3.14, 18.72], [-2.22, 3.14, 20.94], [0.0, 7.84, 20.94], [2.22, 6.27, 20.94], [-0.01, 6.29, 23.16], [-2.22, 4.72, 23.14], [-0.03, 9.41, 23.18], [-2.18, 3.13, 25.28], [-0.02, 7.84, 25.43], [2.15, 6.27, 25.38], [-0.02, 6.32, 27.84], [-2.16, 4.71, 27.49], [-4.27, 3.17, 27.46], [1.37, 5.59, 51.68], [1.36, 7.95, 51.7], [-1.94, 5.58, 49.73], [2.47, 4.81, 49.73], [1.38, 5.58, 47.75], [-0.86, 4.81, 47.75], [-1.95, 5.58, 45.77], [2.47, 4.81, 45.77], [1.38, 5.58, 43.79], [-0.86, 4.81, 43.79], [-6.38, 8.72, 41.81], [2.47, 4.81, 41.81], [1.38, 5.58, 39.83], [-0.86, 4.81, 39.83], [-1.95, 5.58, 37.85], [2.47, 4.81, 37.85], [1.38, 5.58, 35.87], [-0.86, 4.81, 35.87], [-1.87, 5.54, 33.83], [2.35, 4.81, 33.84], [1.38, 5.54, 31.72], [-0.99, 4.88, 31.66], [-2.43, 5.61, 29.7], [2.63, 4.94, 29.69], [2.12, 5.06, 52.91], [0.62, 8.48, 52.88], [-3.07, 8.73, 51.68], [-3.07, 11.08, 51.7], [-6.38, 8.72, 49.73], [-1.97, 7.95, 49.73], [-3.05, 8.72, 47.75], [-5.29, 7.95, 47.75], [-6.38, 8.72, 45.77], [-1.97, 7.95, 45.77], [-3.06, 8.72, 43.79], [-5.29, 7.95, 43.79], [-1.95, 5.58, 41.81], [-1.97, 7.95, 41.81], [-3.06, 8.72, 39.83], [-5.29, 7.95, 39.83], [-6.38, 8.72, 37.85], [-1.97, 7.95, 37.85], [-3.06, 8.72, 35.87], [-5.29, 7.95, 35.87], [-6.4, 8.73, 33.91], [-1.89, 7.91, 33.93], [-3.01, 8.69, 32.02], [-5.23, 7.93, 32.01], [-6.09, 8.83, 29.97], [-2.24, 8.17, 29.82], [-2.31, 8.19, 52.91], [-3.82, 11.61, 52.88], [-0.85, 2.45, 51.68], [-0.85, 4.81, 51.7], [0.27, 8.72, 49.73], [0.25, 1.68, 49.73], [-0.84, 2.44, 47.75], [1.36, 7.95, 47.75], [0.27, 8.72, 45.77], [0.25, 1.67, 45.77], [-0.84, 2.44, 43.79], [1.36, 7.95, 43.79], [-4.16, 11.85, 41.81], [0.25, 1.67, 41.81], [-0.84, 2.44, 39.83], [1.36, 7.95, 39.83], [0.27, 8.72, 37.85], [0.25, 1.67, 37.85], [-0.84, 2.44, 35.87], [1.36, 7.95, 35.87], [0.35, 8.69, 33.86], [0.22, 1.73, 33.85], [-0.73, 2.48, 31.73], [1.5, 7.88, 31.88], [0.13, 8.59, 30.06], [0.56, 1.67, 29.8], [-0.1, 1.92, 52.91], [-1.6, 5.34, 52.88], [-5.29, 5.59, 51.68], [-5.29, 7.95, 51.7], [-4.16, 11.85, 49.73], [-4.18, 4.81, 49.73], [-5.27, 5.58, 47.75], [-3.07, 11.08, 47.75], [-4.16, 11.85, 45.77], [-4.18, 4.81, 45.77], [-5.27, 5.58, 43.79], [-3.07, 11.08, 43.79], [0.27, 8.72, 41.81], [-4.18, 4.81, 41.81], [-5.27, 5.58, 39.83], [-3.07, 11.08, 39.83], [-4.16, 11.85, 37.85], [-4.18, 4.81, 37.85], [-5.27, 5.58, 35.87], [-3.07, 11.08, 35.87], [-4.31, 11.91, 33.99], [-4.11, 4.78, 33.96], [-5.35, 5.58, 32.15], [-3.11, 11.06, 32.19], [-3.77, 11.67, 30.03], [-4.85, 4.62, 30.08], [-4.53, 5.06, 52.91], [-6.04, 8.48, 52.88]], "largest_force_eV_per_A": 0.029}, "notes_on_the_results": {"warnings": ["Alone, the slab of SiGe has states deep in its gap, as a face that isn't fully reconstructed does. Its bare levels, the dipole and the work may therefore be far from a real surface's, and so may the line-up where the crystals hardly bond.", "The joined cell has next to no gap in r²SCAN, so the offsets depend on how the states there are filled.", "The joined cell has rearranged, moving an atom of Ni in HoNiSb by 1.2 Å, and another search could end elsewhere."], "why_null": "Values of bare_ionisation_energy_eV and bare_electron_affinity_eV that aren't known to be sound are left out."}, "run_times": ["structure search with the learned potential PET-MAD and D3 (194 atoms): 384 s on 16 vCPUs (AMD EPYC).", "r²SCAN+rVV10 potentials and edges of a bulk crystal in our DFT code, 2 runs (2 to 3 atoms): 3 to 6 s each on 16 vCPUs (AMD EPYC).", "HSE06 band edges of a bulk crystal in our DFT code (3 atoms): 23 s on 16 vCPUs (AMD EPYC).", "HSE06 band edges of a bulk crystal in our DFT code (2 atoms): 4 s on 16 vCPUs (AMD EPYC).", "r²SCAN+rVV10 relaxation of a slab in our DFT code, 3 runs (90 to 194 atoms): 43 to 845 s each on 16 vCPUs (AMD EPYC, Intel Xeon).", "r²SCAN+rVV10 single point of a slab in our DFT code, 3 runs (90 to 194 atoms): 68 to 718 s each on 16 vCPUs (Intel Xeon).", "HSE06 band edges of HoNiSb, at listed points and over the zone, in our DFT code (3 atoms): 8 s on 16 vCPUs (AMD EPYC).", "HSE06 band edges of SiGe, at listed points and over the zone, in our DFT code (2 atoms): 6 s on 16 vCPUs (AMD EPYC)."]}